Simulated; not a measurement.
{"formula": "Ce4CmO10", "space_group": "I4/mmm", "property": "altermagnetism and spin splitting", "method": {"name": "r²SCAN", "program": "dft", "known_error": "Its classing of a given order agreed with a second analysis for all 137 antiferromagnets in our tests, so it is as sure as the calculated order and structure."}, "notes": ["In the calculated order, spins are opposed in all of the Cm–Cm pairs at 3.84 Å and in none at 5.43 Å. The real crystal's pattern can be another.", "The values leave out spin–orbit coupling.", "The remaining notes are on the crystal's structure and ground state.", "Nearly all the compounds of Cm from which the hull is built are copies of like elements' compounds, so a missing competing phase is likelier than usual.", "r²SCAN can choose the wrong magnetic order, or give one to a crystal that really has none."], "caution": "The crystal's structure or ground state is in some doubt; see the notes after the results.", "values": {"is_altermagnet": false, "largest_spin_moment_within_a_sphere_μB": 5.8}, "structure": {"cell": {"a": 3.839, "c": 27.132}, "sites": [["Ce", "4e", 0, 0, 0.1999], ["Ce", "4e", 0, 0, 0.4005], ["Cm", "2a", 0, 0, 0], ["O", "4d", 0, 0.5, 0.25], ["O", "8g", 0, 0.5, 0.0496], ["O", "8g", 0, 0.5, 0.1497]], "relaxed_in": "r²SCAN", "starting_structure": "a guess, made by putting other elements into another crystal's structure, with its cell estimated from like compounds, by learned potentials and a fit to DFT's volumes"}, "ground_state": {"method": "r²SCAN", "program": "dft", "energy_above_hull_meV_per_atom": 3, "magnetic_order": "antiferromagnetic"}, "notes_on_the_results": {"notes": ["It isn't an altermagnet, since a translation takes one spin's atoms to the other's, which makes the two spins' bands the same at every k-point. None of the orders that were searched is one.", "The remaining notes are on the crystal's structure and ground state.", "In r²SCAN, a gap as narrow as this crystal's is often half the real one, or less."]}}